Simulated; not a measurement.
{"series": "Pairs of an interstitial H with a defect between the sites in hexagonal La2O3, at the charge +2", "what_changes": "the partner", "about": "These values are gathered from the members' own records, and the series may have further members that aren't given here. A pair of members is compared in the methods that have both. The methods disagree on it if two put it in opposite orders, each by more than any stated margin, and it's otherwise too close to tell if one is within that margin. Signs are counted likewise. A percentage is null where the mean size is within the margin. Agreement between methods doesn't show that they're right.", "quantities": [{"quantity": "the relaxation volume with the Fermi level tied to the conduction band's edge, in Å³", "methods_and_checks": ["Plane-wave PAW DFT, from supercells' stresses, with each method on its own lattice. Against measurements, and as a share of their mean size, HSE06 missed the volumes of 12 dopants in Si, Ge, GaAs and diamond by 20% on average, the pressure shifts of 16 levels in Si, Ge, GaAs and InP by 19%, and the traceless dipoles of 6 defects in Si and diamond by 26%, with every clear sign right. Most of those levels' shifts are largely the band's own. No other host was checked, and so no oxide or nitride."], "members": [{"member": "an interstitial H", "HSE06": 19.6, "DD-r²SCAN": 18.2, "r²SCAN": 18.6}, {"member": "an interstitial O", "note": "In the search this pair lay above its separated parts at every Fermi level, so it isn't bound, and would last only while they can't move. ", "HSE06": 25.0, "DD-r²SCAN": 23.9, "r²SCAN": 23.4}], "agreement": {"margin": 0.7, "all methods": {"on_each_member's_sign": {"agree": 2, "disagree": 0}, "on_each_pair's_order": {"agree": 1, "disagree": 0}}, "DD-r²SCAN against HSE06": {"on_each_member's_sign": {"agree": 2, "disagree": 0}, "on_each_pair's_order": {"agree": 1, "disagree": 0}, "mean_difference": -1.25, "mean_absolute_difference_as_percent_of_the_mean_size": 5.6, "mean_absolute_difference_in_changes_between_members_as_percent_of_their_mean_size": 5.6}, "r²SCAN against HSE06": {"on_each_member's_sign": {"agree": 2, "disagree": 0}, "on_each_pair's_order": {"agree": 1, "disagree": 0}, "mean_difference": -1.3, "mean_absolute_difference_as_percent_of_the_mean_size": 5.8, "mean_absolute_difference_in_changes_between_members_as_percent_of_their_mean_size": 11.1}}}]}